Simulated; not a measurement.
{"property": "structure and energy of a dislocation's core", "host": "GaP", "host_structure": "zinc-blende", "dislocation": "90° Shockley partial", "burgers_vector": "1/6⟨112⟩, 2.23 Å long", "line": "⟨110⟩", "glide_plane": "{111}", "form": "glide set, with the single-period reconstruction", "series": "The 90° Shockley partial by host and by form, and the dislocations of GaP.", "cell": "A periodic cell of 288 atoms, 7.7 Å long along the line, has two straight dislocations of opposite sign, joined by a ribbon of intrinsic stacking fault. Each lies 19 Å from the nearest other, and the cell was strained to cancel its mean stress, except along the line. The two cores are chemically unlike, and can carry opposite charges, which shifts each one's electrostatic potential.", "method": "Plane-wave PAW DFT, at 0 K, with no vibrations or spin–orbit coupling. Every run has a cutoff of 330 eV (the middle of its fade, and below the program's default for many elements) and Gaussian smearing of 0.01 eV. r²SCAN relaxed the structures, at its own lattice. The values in HSE06 and a dielectric-dependent r²SCAN hybrid (10.7% exact exchange, which is 1/ε∞ in r²SCAN) are single points on those. Each supercell's energy follows the DFT code's search for lower electronic states, magnetic ones included. Forces are under 0.005 eV/Å on a 1×1×2 k-mesh that is shifted by a quarter step. The final energies and bands are on Γ-centred meshes, of 1×1×6 in r²SCAN, and 1×1×4 in HSE06 and the dielectric-dependent r²SCAN hybrid.", "search": "Classical potentials, fitted to other crystals of this sort or to this one, relaxed 708 starts from elasticity, some after heating. DFT relaxed 3 of their low or well-known forms. The learned potential PET-MAD then relaxed 320 random leaps from the lowest, and DFT relaxed 3 of its other forms. Only neutral, stoichiometric cells of this period were tried.", "definition": "Energies are for each Å of one dislocation, as the mean of the two. The excess is over the same atoms in the perfect crystal, and depends on this cell. The core's energy is that less the array's anisotropic elastic energy and the fault's, such that a lone dipole of width d along x has 2 E_core + 2 K ln(d/b) + γd. So it depends on the choice of b as the core's radius. The excess volume is the cell's over the crystal's for the same atoms, at the crystal's length along the line. Forms are compared by the core's energy, with r²SCAN's elastic and fault energies in every method.", "known_errors": "This kind of calculation missed its check against measurements. Only 4 of 11 HSE06 level depths were within a factor of 1.5 (median error 61%), and those of partials in CdTe, ZnSe and GaN, which charge each other in these cells, were 680–850% too deep. r²SCAN matched 9 of 11 imaged forms, no better than guessing, missing AlN's edge and GaN's mixed core. Two spacings in CdTe were 1% and 11% too wide. Energies and bond lengths are unchecked. For the lowest forms of 12 partials and Lomer dislocations, a cell with 1.8 times the atoms changed the core's energy by 0.005 eV/Å (2%) on average, and the array's HSE06 gap by 0.05 eV (5%). Split and metallic cores can change several times as much. In 19 random cases, twice as many leaps from another seed found a lower form twice, by up to 0.015 eV/Å (4%), and once missed the first search's, by 0.07 eV/Å (12%). In 58 tests of r²SCAN, PBEsol and RPBE on small cells, these settings gave forces within 0.5% of those at 600 eV with the default cores.", "doubts": ["Some of these results are doubtful; see the notes after them."], "excess_energy_eV_per_ang": {"r²SCAN": 0.682, "HSE06": 0.683, "dielectric-dependent r²SCAN hybrid": 0.703}, "in_r²SCAN": {"core_energy_eV_per_ang": 0.273, "elastic_energy_eV_per_ang": 0.379, "prefactor_K_eV_per_ang": 0.186, "fault_energy_mJ_per_m2": 47, "excess_volume_ang3_per_ang": -0.1, "crystal": {"lattice_ang": {"a": 5.452}, "stiffness_GPa": {"C11": 142, "C12": 61, "C44": 73}}}, "forms": {"energy_over_r²SCAN's_lowest_form_eV_per_ang": {"glide set, with the double-period reconstruction": {"r²SCAN": 0.0, "HSE06": 0.0, "dielectric-dependent r²SCAN hybrid": 0.0}, "glide set, with the single-period reconstruction": {"r²SCAN": 0.051, "HSE06": 0.054, "dielectric-dependent r²SCAN hybrid": 0.052}, "P core: glide set, unreconstructed; Ga core: another bonding, which relaxed from the start 'glide set, unreconstructed'": {"r²SCAN": 0.078, "HSE06": 0.097, "dielectric-dependent r²SCAN hybrid": 0.088}}, "agreement": "No method puts another form more than 0.005 eV/Å below r²SCAN's lowest."}, "Kohn_Sham_levels": {"about": "In eV above the perfect crystal's valence edge, as the potential at the atoms farthest from the cores places it, and at the mesh's k-points. Each lowest_empty_level includes any fall that r²SCAN finds on a mesh with 3×3 points across the line, which catches valleys away from Γ. They include the shifts from the array's strain and its fault. Where has_gap is false, bands overlap or are partly filled. bands has up to four filled and four empty ones that reach into the gap (in a magnetic cell each is one spin's), each as its lowest and highest level, its filling, and at its end nearest mid-gap its shares within 2.3 bonds of the P core and the Ga core (where an even spread gives 0.12).", "r²SCAN": {"crystal's_gap": 1.85, "highest_filled_level": 0.59, "lowest_empty_level": 0.64, "has_gap": true}, "HSE06": {"crystal's_gap": 2.23, "highest_filled_level": 0.65, "lowest_empty_level": 1.1, "has_gap": true, "bands": [[-0.21, 0.1, 1.0, 0.0, 0.87], [-0.21, 0.11, 1.0, 0.04], [0.19, 0.44, 1.0, 0.0, 0.83], [0.44, 0.65, 1.0, 0.01, 0.75], [1.1, 1.67, 0.0, 0.85, 0.0], [1.68, 1.99, 0.0, 0.86, 0.0], [1.93, 2.44, 0.0, 0.74, 0.01], [1.98, 2.44, 0.0, 0.6, 0.01]]}, "dielectric-dependent r²SCAN hybrid": {"crystal's_gap": 2.35, "highest_filled_level": 0.63, "lowest_empty_level": 1.14, "has_gap": true}}, "structure_in_r²SCAN": {"about": "z is along the line, and y normal to {111}. The atoms nearest to a core are given as element, x, y and z in Å from its middle, and Löwdin charge in e (less the cell's mean). Atoms count as bonded within 1.2 times the crystal's bond, and like ones that share no unlike neighbour within 1.22 times their covalent radii's sum and 1.4 bonds (1.5 if both lack a neighbour). A core is named after the element of most of its oddly bonded atoms.", "cell_ang": [[18.86, -18.94, 0.01], [21.08, 18.94, 0.08], [0.0, 0.0, 7.71]], "P core": {"period_ang": 3.86, "in_7.71_ang_of_line": {"rings_of_3_4_5_or_7_atoms": {"5": 2, "7": 6}, "atoms_without_their_four_usual_neighbours": {"P bonded to 3 Ga and 1 P": 4}}, "shortest_and_longest_bonds_ang": {"Ga–P": [2.3, 2.51], "P–P": [2.26, 2.26]}, "least_and_greatest_bond_angle_deg": [97, 134], "least_and_greatest_Voronoi_volume_percent_over_the_crystal's": [-6.5, 5.8], "atoms": ["P -0.87 -0.35 1.37 0.00", "P -0.87 -0.35 5.22 0.00", "P 1.23 -0.34 4.39 -0.01", "P 1.23 -0.34 0.54 -0.01", "Ga -1.91 0.66 3.41 0.11", "Ga -1.91 0.66 7.27 0.11", "Ga 2.28 0.65 6.21 0.11", "Ga 2.28 0.65 2.35 0.11", "Ga -1.38 -2.66 1.70 0.09", "Ga -1.38 -2.66 5.55 0.09", "Ga 1.72 -2.66 3.97 0.09", "Ga 1.72 -2.66 0.11 0.09", "P -1.57 2.99 3.70 -0.12", "P -1.57 2.99 7.56 -0.12", "P -0.40 -3.51 3.65 -0.10", "P -0.40 -3.51 7.51 -0.10", "P 1.96 2.99 5.89 -0.12", "P 1.96 2.99 2.04 -0.12", "Ga 0.75 3.74 0.06 0.12", "Ga 0.75 3.74 3.92 0.12", "P -4.19 -0.11 3.55 -0.11", "P -4.19 -0.11 7.41 -0.11", "P 2.82 -3.38 5.88 -0.09", "P 2.82 -3.38 2.03 -0.09"]}, "Ga core": {"period_ang": 3.86, "in_7.71_ang_of_line": {"rings_of_3_4_5_or_7_atoms": {"5": 2, "7": 6}, "atoms_without_their_four_usual_neighbours": {"Ga bonded to 1 Ga and 3 P": 4}}, "shortest_and_longest_bonds_ang": {"Ga–P": [2.31, 2.48], "Ga–Ga": [2.5, 2.5]}, "least_and_greatest_bond_angle_deg": [96, 136], "least_and_greatest_Voronoi_volume_percent_over_the_crystal's": [-5.5, 7.8], "atoms": ["Ga 0.99 1.04 5.32 -0.01", "Ga 0.99 1.03 1.47 -0.01", "Ga -1.34 1.03 4.42 0.00", "Ga -1.34 1.03 0.57 0.00", "P 2.09 0.16 3.46 -0.09", "P 2.09 0.16 7.31 -0.09", "P -2.43 0.15 6.30 -0.10", "P -2.43 0.15 2.45 -0.10", "Ga 1.69 -2.16 7.63 0.12", "Ga 1.69 -2.16 3.78 0.12", "Ga -1.96 -2.15 5.93 0.12", "Ga -1.96 -2.15 2.08 0.12", "P -0.68 -2.86 0.11 -0.12", "P -0.68 -2.86 3.97 -0.12", "P 1.41 3.34 5.72 -0.10", "P 1.41 3.34 1.86 -0.10", "P -1.79 3.33 3.98 -0.11", "P -1.79 3.33 0.12 -0.11", "P 2.79 -3.02 1.85 -0.10", "P 2.79 -3.02 5.71 -0.10", "Ga 0.37 4.16 7.67 0.10", "Ga 0.37 4.16 3.81 0.10", "Ga 4.35 0.86 7.50 0.11", "Ga 4.35 0.86 3.65 0.11"]}}, "notes_on_the_results": {"doubts": ["In r²SCAN this cell has little or no gap, so its energy and structure may depend on the few k-points along the line, and a hybrid's gap or moments there can be false."]}, "run_times": ["r²SCAN relaxations of a clean dipole's atoms and cell, in the DFT code, 4 runs (288 atoms): 900 to 1,139 s each on 16 vCPUs (AMD EPYC).", "r²SCAN band edges of a clean dipole, in the DFT code, 2 runs (288 atoms): 72 to 111 s each on 16 vCPUs (AMD EPYC).", "r²SCAN band edges of a clean dipole, in the DFT code (288 atoms): 37 s on one H200.", "r²SCAN single point of a clean dipole, with a search for lower electronic states, in the DFT code (288 atoms): 24 s on one H200.", "HSE06 single point of a clean dipole, with a search for lower electronic states, in the DFT code (288 atoms): 48 s on one H100.", "dielectric-dependent r²SCAN hybrid single point of a clean dipole, with a search for lower electronic states, in the DFT code (288 atoms): 60 s on one H200.", "r²SCAN relaxations of the stacking fault alone, in the DFT code (12 atoms): 57 s on 8 vCPUs (AMD EPYC).", "a search for other forms of the cores, with the learned potential PET-MAD, 2 runs (288 atoms): 562 to 621 s each on 16 vCPUs (AMD EPYC).", "r²SCAN single point of the perfect supercell, with a search for lower electronic states, in the DFT code (288 atoms): 22 s on one H200.", "HSE06 single point of the perfect supercell, with a search for lower electronic states, in the DFT code (288 atoms): 38 s on one H100.", "dielectric-dependent r²SCAN hybrid single point of the perfect supercell, with a search for lower electronic states, in the DFT code (288 atoms): 58 s on one H200."]}